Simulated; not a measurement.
{"formula": "RaMgF4", "space_group": "Cmc2_1", "property": "effective masses", "method": {"name": "r²SCAN without spin–orbit coupling or phonons, as the bare bands' conductivity masses, averaged over each edge's carriers at 300 K", "program": "The DFT code and BoltzTraP2 26.3.1"}, "notes": ["A carrier's mass is the harmonic mean over directions.", "The distance to the next band is the least at one k-point, among the states within 0.1 eV of the edge.", "Spin–orbit coupling on its heavy atoms can change the masses markedly.", "The remaining notes are on the crystal's structure and ground state.", "Nearly all the compounds of Ra from which the hull is built are copies of like elements' compounds, so a missing competing phase is likelier than usual.", "The gap of a halide in r²SCAN is typically 25 to 35% too narrow, by our tests.", "With spin–orbit coupling a gap in r²SCAN is usually too narrow, so it needn't be nearer the real one than the gap without."], "caution": "Some of these results are doubtful; see the notes after them.", "structure": {"cell": {"a": 4.217, "b": 14.399, "c": 5.883}, "sites": [["Ra", "4a", 0, 0.1408, 0], ["Mg", "4a", 0, 0.4101, 0.0084], ["F", "4a", 0, 0.0805, 0.5092], ["F", "4a", 0, 0.3112, 0.2315], ["F", "4a", 0, 0.3182, 0.7698], ["F", "4a", 0, 0.4938, 0.2733]], "relaxed_in": "r²SCAN", "starting_structure": "a guess, made by putting other elements into another crystal's structure, with its cell estimated from like compounds, by learned potentials and a fit to DFT's volumes"}, "values": {"electron_mass_mₑ": 0.44, "electron_masses_by_direction_mₑ": {"along b": 0.43, "along a": 0.44, "along c": 0.45}, "electron_density_of_states_mass_mₑ": 0.43, "effective_density_of_conduction_states_at_300_K_per_cm3": 7.2e+18, "conduction_bottom_at": "Γ", "distance_to_the_next_conduction_band_eV": 1.75, "hole_mass_mₑ": 5.8, "hole_masses_by_direction_mₑ": {"along a": 5.0, "along c": 5.0, "along b": 8.3}, "hole_density_of_states_mass_mₑ": 6.4, "effective_density_of_valence_states_at_300_K_per_cm3": 4.1e+20, "valence_top_at": "Γ", "distance_to_the_next_valence_band_eV": 0.0}, "ground_state": {"method": "r²SCAN", "program": "dft", "energy_above_hull_meV_per_atom": 7, "magnetic_order": "none"}, "notes_on_the_results": {"on_the_method": {"known_error": "We have no test on bands as narrow as its holes', whose masses depend strongly on the functional, and whose real carriers often hop as small polarons, while in our tests the electrons' masses of 12 semiconductors were 8% off HSE06's."}}, "run_times": {"this_property": ["r²SCAN single point with band energies, 2 runs (12 atoms, 48 k-points): 25 s (bands at 4 k-points) and 58 s (bands at 70 k-points) on 4 vCPUs (Intel Xeon).", "r²SCAN single point with band energies, 4 runs (12 atoms, 48 k-points): from 19 s (bands at 157 k-points) to 39 s (bands at 320 k-points) on 16 vCPUs (Intel Xeon), summing to 2.1 min.", "BoltzTraP2, band interpolation and Boltzmann transport (12 atoms, 9 bands, 476 irreducible k-points): 25 s on 4 vCPUs (Intel Xeon).", "Together these used 41 vCPU-minutes."]}}